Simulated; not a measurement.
{"material": "P2₁/c SrNb₂O₆(010) on I-42d ZnGeAs₂(110)", "family": "junctions of semiconductors and insulators", "design": {"substrate": "ZnGeAs2", "film": "SrNb2O6", "fit": 1}, "method": "One abrupt interface between two stoichiometric slabs in vacuum, at 0 K, with the film strained to the substrate. Indices are on the axes of each space group's standard setting. Each crystal was relaxed beforehand in r²SCAN+rVV10 in VASP. The learned potential PET-MAD ranked its faces and endings, and with D3 chose the arrangement, and but for magnetic metals and some other magnets set the film's thinning and inner displacements and each slab's far face, which DFT holds as they are. r²SCAN+rVV10 in our DFT code (PAW, 480 eV, dipole correction) relaxed up to 6 Å on each side of the interface, and the same atoms of each slab alone, for up to three pairs of endings. The values are those of the pair with the highest work of separation less the cost of its two cuts, which is the potential's less what the bare slabs gain in DFT. Band edges are those of the unstrained bulk crystals in HSE06, plus any spin–orbit shift from r²SCAN in VASP, lined up by the atoms' potentials in each slab's middle, and followed to the interface along any field there.", "check_against_measurements": {"summary": "The valence offsets were compared with published measurements on 103 pairs, whatever face was measured, and the conduction offsets on 40, many of them derived from measured gaps. They were 0.91 and 0.93 eV off (root mean square). Half of the valence offsets were within 0.38 eV, but 19 missed by over 1 eV, and the worst by 3.9 eV. Sorted afterwards, those with a face that is said to be made neutral by a partly filled plane, or with a warning of a field, did no better than predicting no change, and those with a gap of over 6 eV were about 1.2 eV off. The work and the dipole are unchecked. About a fifth of the library was added after this comparison: most of its magnets, ordered alloys and semimetals, every crystal of over 24 atoms, and those with Pr, Nd or a noble gas.", "properties": {"valence offset": {"bar": "missed, with a mean error in a change of 0.92 eV, against a bar of 0.35 and 1.76 for predicting no change", "least_change_taken_as_resolved": "0.95 eV"}, "conduction offset": {"bar": "missed, with a mean error in a change of 0.70 eV, against a bar of 0.35 and 1.42 for predicting no change", "least_change_taken_as_resolved": "0.95 eV"}}}, "known_limit": "Our DFT code often warns that a k-mesh, which is shifted off Γ, lacks the crystal's symmetry. For 107 bulk crystals with that warning, the HSE06 gaps were within 0.1 eV of VASP's. Its effect on the slabs is untested.", "warnings": ["Only those faces of SrNb₂O₆ that have small cells were tried, so it may have one of lower energy.", "Nothing tests how far the two crystals would react in time, or whether this interface could be grown. Other faces, endings or oxygen contents can give very different values."], "substrate": {"formula": "ZnGeAs2", "space_group": "I-42d", "lattice_lengths_A": [5.655, 5.655, 11.166], "face": "(110)", "cells_in_the_ending": 1, "outer_planes_before_relaxing": "ZnGeAs₂, ZnGeAs₂ at 2.0 Å", "on_the_relaxed_bare_face": "each element's outermost atom lies at a depth of 0.0 Å for As, 0.8 Å for Zn and 0.8 Å for Ge", "hse06_gap_eV": 1.02, "r2scan_rvv10_gap_without_spin_orbit_coupling_eV": 0.65, "spin_orbit_coupling_included": true, "bare_ionisation_energy_eV": 5.14, "bare_electron_affinity_eV": 4.12}, "film": {"formula": "SrNb2O6", "space_group": "P2_1/c", "lattice_lengths_A": [7.688, 5.586, 11.003], "face": "(010)", "cells_in_the_ending": 1, "outer_planes_before_relaxing": "O₂, O₃ at 0.4 Å, SrNb₂O at 1.0 Å, SrNb₂O at 1.4 Å", "on_the_relaxed_bare_face": "each element's outermost atom lies at a depth of 0.0 Å for O, 1.1 Å for Nb and 1.3 Å for Sr", "note": "The lattice lengths are the unstrained crystal's, and the bare levels the strained film's.", "hse06_gap_eV": 4.51, "r2scan_rvv10_gap_without_spin_orbit_coupling_eV": 3.51, "spin_orbit_coupling_included": true, "bare_ionisation_energy_eV": 7.74, "bare_electron_affinity_eV": 3.23}, "fit": "1 cell of SrNb₂O₆(010) on 2 of ZnGeAs₂(110), with [100] along [1-10], in 89.3 Å² and 222 atoms; the film is strained by +4.1% and +1.5% in the plane and −2.4% along its normal", "values": {"valence_offset_eV": -3.75, "conduction_offset_eV": -0.26, "work_of_separation_J_per_m2": 0.62, "shortest_distance_across_A": 1.9, "interface_dipole_eV": -1.16, "alignment": "staggered (type II), with the lower conduction edge in SrNb₂O₆ and the higher valence edge in ZnGeAs₂"}, "standard_errors": {}, "definitions": {"valence_offset_eV": "The film's valence edge less the substrate's.", "conduction_offset_eV": "The film's conduction edge less the substrate's.", "work_of_separation_J_per_m2": "The energy to part the interface into two relaxed slabs, with the film still strained.", "shortest_distance_across_A": "The shortest distance between an atom of the substrate and one of the film.", "interface_dipole_eV": "How far joining raises the film's levels against the substrate's, from where a common vacuum level puts them."}, "search": ["the learned potential PET-MAD, with D3's dispersion, relaxed 32 placings, and has a work of separation of 0.65 J/m² for this one", "ZnGeAs₂ ends, before relaxing and in one cell of its face, in ZnGeAs₂, ZnGeAs₂ at 2.0 Å", "SrNb₂O₆ ends, before relaxing and in one cell of its face, in O₂, O₃ at 0.4 Å, SrNb₂O at 1.0 Å, SrNb₂O at 1.4 Å"], "other_endings": [], "bonding": "shortest distance across 1.90 Å (O–As, the film's atom first); contacts within 1.17 times their covalent radii and 0.7 Å of both atoms' shortest: O–As 1.1 per nm² at 1.90 Å, O–Ge 1.1 per nm² at 1.92 Å, O–Zn 1.1 per nm² at 1.99 Å, Nb–As 2.2 per nm² at 2.82–2.86 Å, Sr–Ge 1.1 per nm² at 3.23 Å, Sr–Zn 1.1 per nm² at 3.43 Å, Sr–As 1.1 per nm² at 3.51 Å", "structure": {"cell_A": [[4.657, 6.502, 0.0], [-9.078, 6.502, 0.0], [0.0, 0.0, 56.0]], "symbols": "As Zn Ge As As Zn Ge As As Zn Ge As As Zn Ge As As Zn Ge As As Zn Ge As As Zn Ge As As Zn Ge As As Zn Ge As As Zn Ge As As Zn Ge As As Zn Ge As As Zn Ge As As Zn Ge As As Zn Ge As As Zn Ge As As Zn Ge As As Zn Ge As As Zn Ge As As Zn Ge As As Zn Ge As As Zn Ge As As Zn Ge As As Zn Ge As O O O O O Sr Nb O Nb Nb O Nb Sr O O O O O O O O O O Sr Nb O Nb Nb O Nb Sr O O O O O O O O O O Sr Nb O Nb Nb O Nb Sr O O O O O O O O O O Sr Nb O Nb Nb O Nb Sr O O O O O O O O O O Sr Nb O Nb Nb O Nb Sr O O O O O O O O O O Sr Nb O Nb Nb O Nb Sr O O O O O O O O O O Sr Nb O Nb Nb O Nb Sr O O O O O", "substrate_atoms": 96, "positions_from_the_learned_potential_A": [[1.35, 3.98, 6.74], [-0.75, 3.07, 7.52], [-5.36, 6.15, 7.54], [-3.23, 7.16, 6.98], [-6.75, 7.35, 9.09], [2.26, 3.31, 8.96], [-9.04, 6.49, 9.07], [-4.47, 10.55, 9.11], [-3.32, 7.3, 11.1], [-5.63, 6.5, 11.11], [-1.12, 3.24, 11.1], [1.19, 4.05, 11.08], [-4.45, 10.56, 13.09], [-9.08, 6.5, 13.1], [-6.75, 9.75, 13.1], [-6.78, 7.32, 13.1], [1.2, 4.07, 15.09], [-1.11, 3.25, 15.09], [-5.64, 6.5, 15.09], [-3.35, 7.31, 15.1], [-6.78, 7.31, 17.09], [2.33, 3.25, 17.09], [-9.08, 6.5, 17.09], [-4.45, 10.57, 17.1], [-3.34, 7.32, 19.09], [1.22, 6.5, 19.09], [-1.11, 3.25, 19.09], [1.19, 4.06, 19.1], [-4.45, 10.56, 21.09], [0.0, 0.0, 21.09], [2.33, 3.25, 21.09], [-6.78, 7.32, 21.1], [1.2, 4.07, 23.09], [-1.11, 3.25, 23.09], [-5.64, 6.5, 23.09], [-3.35, 7.31, 23.09], [-6.79, 7.29, 25.09], [2.3, 3.23, 25.09], [-4.43, 12.95, 25.07], [-4.47, 10.52, 25.09], [-3.31, 7.31, 27.1], [1.31, 6.4, 27.13], [-1.12, 3.26, 27.07], [1.23, 4.02, 27.09], [-4.26, 10.72, 29.12], [-8.43, 6.53, 28.56], [2.32, 3.58, 29.28], [-6.44, 7.68, 29.24], [-5.52, 3.98, 6.74], [-2.96, 9.57, 7.52], [1.51, 6.15, 7.54], [3.64, 7.16, 6.98], [0.11, 7.35, 9.09], [-4.6, 3.31, 8.96], [-2.17, 6.49, 9.07], [-2.26, 4.05, 9.11], [3.54, 7.3, 11.1], [1.24, 6.5, 11.11], [-3.33, 9.74, 11.1], [-1.02, 10.55, 11.08], [-2.24, 4.06, 13.09], [-2.21, 6.5, 13.1], [-4.54, 3.25, 13.1], [0.09, 7.32, 13.1], [-5.67, 4.07, 15.09], [-3.32, 9.75, 15.09], [1.22, 6.5, 15.09], [3.52, 7.31, 15.1], [0.09, 7.31, 17.09], [-4.54, 3.25, 17.09], [-2.21, 6.5, 17.09], [-2.24, 4.07, 17.1], [-1.13, 0.81, 19.09], [-5.64, 6.5, 19.09], [-3.32, 9.75, 19.09], [-1.02, 10.56, 19.1], [-2.24, 4.06, 21.09], [-2.21, 6.5, 21.09], [-4.54, 3.25, 21.09], [0.09, 7.32, 21.1], [-5.67, 4.07, 23.09], [-3.32, 9.75, 23.09], [1.22, 6.5, 23.09], [3.52, 7.31, 23.09], [0.12, 7.34, 25.14], [-4.53, 3.29, 25.1], [-2.19, 6.52, 25.09], [-2.23, 4.09, 25.06], [-1.08, 0.82, 27.06], [-5.67, 6.64, 27.17], [-3.3, 9.78, 27.11], [-5.72, 4.16, 27.04], [-2.32, 3.59, 29.15], [-2.37, 6.07, 29.01], [-0.07, 9.46, 28.86], [-0.08, 7.05, 29.05], [-1.48, 9.76, 49.24], [-3.95, 6.33, 49.26], [-1.19, 6.92, 48.73], [-3.9, 11.75, 48.93], [-6.55, 8.04, 48.89], [1.38, 5.15, 47.99], [-0.44, 8.53, 48.18], [-3.91, 8.91, 48.04], [-2.69, 5.4, 48.14], [-5.08, 7.44, 48.09], [-3.63, 3.79, 48.02], [-2.75, 10.71, 48.07], [0.29, 0.99, 47.88], [-0.96, 4.55, 47.52], [1.19, 7.54, 47.51], [-6.16, 5.54, 47.51], [-3.33, 6.28, 46.7], [-1.28, 9.03, 46.68], [3.24, 6.01, 46.67], [1.17, 3.08, 46.68], [-1.46, 2.28, 46.08], [-3.57, 10.77, 46.17], [-5.57, 7.92, 46.14], [-4.7, 4.49, 45.57], [1.97, 7.49, 45.66], [-8.19, 7.08, 45.51], [-0.5, 4.1, 45.6], [-7.1, 8.56, 45.24], [0.63, 5.61, 45.48], [-4.85, 11.75, 45.19], [-3.14, 8.32, 45.24], [-2.05, 4.66, 44.68], [0.74, 8.51, 44.63], [-5.98, 10.37, 44.69], [0.41, 3.11, 44.2], [2.97, 6.66, 44.2], [-1.55, 9.94, 43.9], [-4.16, 6.31, 43.9], [-1.48, 7.15, 43.42], [-3.83, 11.77, 43.44], [-6.6, 7.93, 43.39], [1.52, 5.01, 42.84], [-0.33, 8.48, 42.89], [-3.92, 8.86, 42.84], [-2.59, 5.29, 42.83], [-4.99, 7.39, 42.53], [-3.66, 3.82, 42.51], [-2.59, 10.7, 42.46], [-0.02, 1.17, 42.51], [-0.98, 4.76, 41.96], [0.9, 7.41, 41.91], [-6.1, 5.53, 41.94], [-3.42, 6.38, 41.46], [-1.37, 9.24, 41.45], [3.16, 5.99, 41.17], [1.12, 3.13, 41.17], [-1.56, 2.28, 40.69], [-3.64, 10.66, 40.72], [-5.51, 8.01, 40.67], [-4.56, 4.42, 40.12], [1.95, 7.46, 40.17], [-8.2, 7.07, 40.11], [-0.45, 4.14, 40.1], [-7.13, 8.54, 39.8], [0.61, 5.61, 39.79], [-4.87, 11.73, 39.73], [-3.02, 8.26, 39.78], [-2.07, 4.68, 39.23], [0.72, 8.52, 39.18], [-6.02, 10.4, 39.21], [0.38, 3.06, 38.73], [2.99, 6.69, 38.73], [-1.55, 9.94, 38.45], [-4.16, 6.31, 38.45], [-1.48, 7.15, 37.97], [-3.83, 11.77, 37.99], [-6.6, 7.93, 37.94], [1.52, 5.01, 37.39], [-0.33, 8.48, 37.44], [-3.92, 8.86, 37.39], [-2.59, 5.29, 37.37], [-4.99, 7.39, 37.08], [-3.66, 3.82, 37.06], [-2.59, 10.7, 37.01], [-0.02, 1.17, 37.06], [-0.98, 4.76, 36.5], [0.9, 7.41, 36.45], [-6.1, 5.53, 36.49], [-3.42, 6.38, 36.0], [-1.37, 9.24, 36.0], [3.17, 6.0, 35.68], [1.1, 3.11, 35.71], [-1.57, 2.28, 35.22], [-3.63, 10.69, 35.21], [-5.52, 8.02, 35.21], [-4.58, 4.43, 34.69], [1.97, 7.42, 34.75], [-8.21, 7.06, 34.54], [-0.46, 4.15, 34.67], [-7.11, 8.55, 34.33], [0.62, 5.61, 34.36], [-4.87, 11.72, 34.23], [-3.05, 8.25, 34.34], [-2.11, 4.74, 33.94], [0.69, 8.41, 33.73], [-6.04, 10.4, 33.77], [0.36, 3.07, 33.26], [2.97, 6.7, 33.2], [-1.63, 9.9, 32.92], [-4.25, 6.35, 33.06], [-1.53, 7.24, 32.52], [-3.96, 11.73, 32.4], [-6.61, 8.0, 32.47], [1.39, 5.09, 32.0], [-0.31, 8.53, 32.04], [-4.0, 8.88, 31.79], [-2.55, 5.24, 32.03], [-4.97, 7.33, 31.62], [-3.62, 3.72, 31.89], [-2.64, 10.67, 31.49], [0.11, 1.19, 31.75], [-0.94, 4.82, 31.39], [0.63, 7.36, 30.77], [-6.22, 5.56, 31.18], [-3.45, 6.36, 30.62], [-1.14, 9.46, 30.42]], "relaxed_positions_A": [[1.35, 3.98, 6.74], [-0.75, 3.07, 7.52], [-5.36, 6.15, 7.54], [-3.23, 7.16, 6.98], [-6.75, 7.35, 9.09], [2.26, 3.31, 8.96], [-9.04, 6.49, 9.07], [-4.47, 10.55, 9.11], [-3.32, 7.3, 11.1], [-5.63, 6.5, 11.11], [-1.12, 3.24, 11.1], [1.19, 4.05, 11.08], [-4.45, 10.56, 13.09], [-9.08, 6.5, 13.1], [-6.75, 9.75, 13.1], [-6.78, 7.32, 13.1], [1.2, 4.07, 15.09], [-1.11, 3.25, 15.09], [-5.64, 6.5, 15.09], [-3.35, 7.31, 15.1], [-6.78, 7.31, 17.09], [2.33, 3.25, 17.09], [-9.08, 6.5, 17.09], [-4.45, 10.57, 17.1], [-3.34, 7.32, 19.09], [1.22, 6.5, 19.09], [-1.11, 3.25, 19.09], [1.19, 4.06, 19.1], [-4.45, 10.56, 21.09], [0.0, 0.0, 21.09], [2.33, 3.25, 21.09], [-6.78, 7.32, 21.1], [1.2, 4.07, 23.09], [-1.11, 3.25, 23.09], [-5.64, 6.5, 23.09], [-3.35, 7.31, 23.09], [-6.8, 7.29, 25.09], [2.29, 3.22, 25.09], [-4.43, 12.95, 25.06], [-4.48, 10.51, 25.1], [-3.33, 7.31, 27.11], [1.32, 6.42, 27.1], [-1.13, 3.27, 27.08], [1.22, 4.03, 27.1], [-4.28, 10.72, 29.15], [-8.44, 6.53, 28.54], [2.3, 3.59, 29.29], [-6.46, 7.68, 29.26], [-5.52, 3.98, 6.74], [-2.96, 9.57, 7.52], [1.51, 6.15, 7.54], [3.64, 7.16, 6.98], [0.11, 7.35, 9.09], [-4.6, 3.31, 8.96], [-2.17, 6.49, 9.07], [-2.26, 4.05, 9.11], [3.54, 7.3, 11.1], [1.24, 6.5, 11.11], [-3.33, 9.74, 11.1], [-1.02, 10.55, 11.08], [-2.24, 4.06, 13.09], [-2.21, 6.5, 13.1], [-4.54, 3.25, 13.1], [0.09, 7.32, 13.1], [-5.67, 4.07, 15.09], [-3.32, 9.75, 15.09], [1.22, 6.5, 15.09], [3.52, 7.31, 15.1], [0.09, 7.31, 17.09], [-4.54, 3.25, 17.09], [-2.21, 6.5, 17.09], [-2.24, 4.07, 17.1], [-1.13, 0.81, 19.09], [-5.64, 6.5, 19.09], [-3.32, 9.75, 19.09], [-1.02, 10.56, 19.1], [-2.24, 4.06, 21.09], [-2.21, 6.5, 21.09], [-4.54, 3.25, 21.09], [0.09, 7.32, 21.1], [-5.67, 4.07, 23.09], [-3.32, 9.75, 23.09], [1.22, 6.5, 23.09], [3.52, 7.31, 23.09], [0.11, 7.34, 25.13], [-4.53, 3.28, 25.09], [-2.2, 6.52, 25.09], [-2.23, 4.08, 25.07], [-1.08, 0.83, 27.05], [-5.68, 6.64, 27.17], [-3.3, 9.78, 27.12], [-5.72, 4.16, 27.05], [-2.34, 3.58, 29.18], [-2.39, 6.06, 29.0], [-0.07, 9.45, 28.86], [-0.09, 7.05, 29.04], [-1.48, 9.76, 49.25], [-3.96, 6.33, 49.27], [-1.2, 6.92, 48.75], [-3.91, 11.75, 48.95], [-6.56, 8.05, 48.91], [1.37, 5.15, 48.0], [-0.44, 8.54, 48.2], [-3.92, 8.91, 48.06], [-2.69, 5.41, 48.16], [-5.09, 7.45, 48.1], [-3.64, 3.79, 48.04], [-2.76, 10.71, 48.09], [0.29, 0.99, 47.9], [-0.97, 4.55, 47.54], [1.18, 7.54, 47.53], [-6.16, 5.54, 47.52], [-3.33, 6.28, 46.72], [-1.29, 9.04, 46.7], [3.23, 6.01, 46.69], [1.16, 3.08, 46.69], [-1.47, 2.28, 46.1], [-3.58, 10.77, 46.19], [-5.57, 7.93, 46.16], [-4.71, 4.49, 45.59], [1.97, 7.49, 45.67], [-8.19, 7.08, 45.52], [-0.5, 4.11, 45.62], [-7.11, 8.56, 45.26], [0.62, 5.61, 45.5], [-4.85, 11.75, 45.2], [-3.15, 8.32, 45.26], [-2.06, 4.67, 44.69], [0.74, 8.51, 44.65], [-5.98, 10.37, 44.71], [0.4, 3.11, 44.22], [2.96, 6.66, 44.22], [-1.56, 9.94, 43.92], [-4.17, 6.31, 43.91], [-1.49, 7.15, 43.43], [-3.83, 11.78, 43.46], [-6.61, 7.93, 43.41], [1.51, 5.01, 42.86], [-0.34, 8.48, 42.91], [-3.93, 8.86, 42.86], [-2.6, 5.29, 42.84], [-4.99, 7.39, 42.54], [-3.66, 3.82, 42.53], [-2.6, 10.71, 42.48], [-0.02, 1.17, 42.52], [-0.98, 4.76, 41.97], [0.89, 7.41, 41.92], [-6.11, 5.53, 41.96], [-3.43, 6.38, 41.47], [-1.38, 9.25, 41.47], [3.16, 6.0, 41.19], [1.11, 3.13, 41.18], [-1.57, 2.28, 40.71], [-3.65, 10.66, 40.74], [-5.52, 8.01, 40.69], [-4.56, 4.42, 40.13], [1.95, 7.46, 40.18], [-8.2, 7.07, 40.13], [-0.46, 4.14, 40.12], [-7.14, 8.54, 39.82], [0.61, 5.61, 39.8], [-4.88, 11.73, 39.75], [-3.03, 8.26, 39.8], [-2.07, 4.68, 39.25], [0.71, 8.52, 39.2], [-6.03, 10.4, 39.22], [0.37, 3.06, 38.75], [2.98, 6.69, 38.74], [-1.56, 9.94, 38.46], [-4.17, 6.31, 38.46], [-1.49, 7.15, 37.98], [-3.83, 11.78, 38.01], [-6.61, 7.93, 37.96], [1.51, 5.01, 37.41], [-0.34, 8.48, 37.46], [-3.93, 8.86, 37.4], [-2.6, 5.29, 37.39], [-4.99, 7.39, 37.09], [-3.66, 3.82, 37.08], [-2.6, 10.71, 37.02], [-0.02, 1.17, 37.07], [-0.98, 4.76, 36.52], [0.89, 7.41, 36.47], [-6.11, 5.53, 36.5], [-3.43, 6.38, 36.02], [-1.38, 9.25, 36.02], [3.17, 6.0, 35.7], [1.08, 3.11, 35.73], [-1.58, 2.29, 35.24], [-3.63, 10.69, 35.25], [-5.52, 8.02, 35.25], [-4.6, 4.44, 34.66], [1.97, 7.42, 34.75], [-8.19, 7.05, 34.6], [-0.47, 4.15, 34.67], [-7.12, 8.55, 34.36], [0.61, 5.62, 34.37], [-4.86, 11.72, 34.24], [-3.05, 8.24, 34.34], [-2.13, 4.75, 33.97], [0.68, 8.41, 33.76], [-6.04, 10.4, 33.8], [0.38, 3.07, 33.28], [2.98, 6.7, 33.22], [-1.65, 9.88, 32.95], [-4.25, 6.36, 33.07], [-1.54, 7.23, 32.55], [-3.95, 11.73, 32.44], [-6.6, 8.0, 32.51], [1.4, 5.09, 32.01], [-0.33, 8.53, 32.06], [-4.0, 8.9, 31.85], [-2.57, 5.25, 32.04], [-4.96, 7.34, 31.62], [-3.65, 3.74, 31.95], [-2.63, 10.66, 31.49], [0.11, 1.2, 31.73], [-0.94, 4.8, 31.47], [0.59, 7.38, 30.79], [-6.23, 5.57, 31.23], [-3.47, 6.38, 30.64], [-1.16, 9.47, 30.44]], "largest_force_eV_per_A": 0.067}, "run_times": ["structure search with the learned potential PET-MAD and D3 (222 atoms): 658 s on 16 vCPUs (AMD EPYC).", "r²SCAN+rVV10 potentials and edges of a bulk crystal in our DFT code, 2 runs (8 to 36 atoms): 7 to 17 s each on 16 vCPUs (AMD EPYC, Intel Xeon).", "HSE06 band edges of a bulk crystal in our DFT code (8 atoms): 28 s on 16 vCPUs (Intel Xeon).", "HSE06 band edges of a bulk crystal in our DFT code (36 atoms): 12 s on 60 vCPUs (AMD EPYC).", "r²SCAN+rVV10 relaxation of a slab in our DFT code, 3 runs (96 to 222 atoms): 72 to 1,067 s each on 16 vCPUs (AMD EPYC).", "r²SCAN+rVV10 single point of a slab in our DFT code, 3 runs (96 to 222 atoms): 94 to 483 s each on 16 vCPUs (AMD EPYC, Intel Xeon)."]}